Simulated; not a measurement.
{"formula": "Gd2AgAl3", "space_group": "R-3m", "property": "plasma frequency and Fermi velocity", "method": {"name": "r²SCAN", "program": "The DFT code and BoltzTraP2 26.3.1", "known_error": "In our tests on 28 metals, its plasma frequencies missed the measured ones by 13% in the median and were mostly too high, most of all in the magnets Fe and FeSn, at 1.7 and 2.6 times the measured."}, "notes": ["BoltzTraP2 interpolated the bands from 266 irreducible k-points. The sums over the Fermi surface are at 300 K, without spin–orbit coupling. The plasma frequency is Drude's, unscreened. All electrons are taken to have one mean free path λ, which isn't calculated. Correlations that make electrons heavier are left out.", "These are the figures of the magnetic order that is given, and can change much with that order.", "The remaining notes are on the crystal's structure and ground state.", "r²SCAN can choose the wrong magnetic order in a metal."], "structure": {"cell": {"a": 5.622, "c": 13.505}, "sites": [["Gd", "6c", 0, 0, 0.3774], ["Ag", "3a", 0, 0, 0], ["Al", "9d", 0.5, 0, 0.5]], "relaxed_in": "r²SCAN", "starting_structure": "a guess, made by putting other elements into another crystal's structure, and relaxing or resizing it with learned potentials"}, "values": {"plasma_frequency_eV": 3.3, "rms_fermi_velocity_1e5_m_per_s": 4.16, "resistivity_times_mean_free_path_1e-16_ohm_m2": 20.3, "lowest_plasma_frequency_eV": 2.86, "highest_plasma_frequency_eV": 3.49, "resistivity_times_mean_free_path_along_best_axis_1e-16_ohm_m2": 18.6, "resistivity_times_mean_free_path_along_worst_axis_1e-16_ohm_m2": 24.9}, "ground_state": {"method": "r²SCAN", "program": "dft", "energy_above_hull_meV_per_atom": 0, "magnetic_order": "antiferromagnetic"}, "notes_on_the_results": {"notes": ["The plasma frequency is 3.49 eV in the ab plane and 2.86 along c, with a root mean square of 3.30. On their own k-mesh, these sums have 0.49 states per eV and atom at the Fermi level.", "The resistivity times λ is 18.6 × 10⁻¹⁶ Ω m² in the ab plane and 24.9 along c, with a harmonic mean of 20.3."]}, "run_times": {"this_property": ["r²SCAN single point with band energies, 5 runs (12 atoms, 392 k-points, spin-polarised): from 11 s (bands at 42 k-points) to 77 s (bands at 320 k-points) on 16 vCPUs (Intel Xeon), summing to 3.2 min.", "BoltzTraP2, band interpolation and Boltzmann transport, 3 runs (12 atoms, 14 bands): from 6 s (42 irreducible k-points) to 9 s (266 irreducible k-points) on 4 vCPUs (AMD EPYC), summing to 21 s.", "Together these used 53 vCPU-minutes."]}}